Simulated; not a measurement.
{"material": "I-42d CuBSe₂(101) on P-4m2 Ga₂AsP(112) [zincblende (110)]", "family": "junctions of semiconductors and insulators", "design": {"substrate": "Ga2AsP", "film": "CuBSe2", "fit": 1}, "method": "One abrupt interface between two stoichiometric slabs in vacuum, at 0 K, with the film strained to the substrate. Indices are on the axes of each space group's standard setting. Each crystal was relaxed beforehand in r²SCAN+rVV10 in VASP. The learned potential PET-MAD ranked its faces and endings, and with D3 chose the arrangement, and but for magnetic metals and some other magnets set the film's thinning and inner displacements and each slab's far face, which DFT holds as they are. r²SCAN+rVV10 in our DFT code (PAW, 480 eV, dipole correction) relaxed up to 6 Å on each side of the interface, and the same atoms of each slab alone, for up to three pairs of endings. The values are those of the pair with the highest work of separation less the cost of its two cuts, which is the potential's less what the bare slabs gain in DFT. Band edges are those of the unstrained bulk crystals in HSE06, plus any spin–orbit shift from r²SCAN in VASP, lined up by the atoms' potentials in each slab's middle, and followed to the interface along any field there.", "check_against_measurements": {"summary": "The valence offsets were compared with published measurements on 103 pairs, whatever face was measured, and the conduction offsets on 40, many of them derived from measured gaps. They were 0.91 and 0.93 eV off (root mean square). Half of the valence offsets were within 0.38 eV, but 19 missed by over 1 eV, and the worst by 3.9 eV. Sorted afterwards, those with a face that is said to be made neutral by a partly filled plane, or with a warning of a field, did no better than predicting no change, and those with a gap of over 6 eV were about 1.2 eV off. The work and the dipole are unchecked. About a fifth of the library was added after this comparison: most of its magnets, ordered alloys and semimetals, every crystal of over 24 atoms, and those with Pr, Nd or a noble gas.", "properties": {"valence offset": {"bar": "missed, with a mean error in a change of 0.92 eV, against a bar of 0.35 and 1.76 for predicting no change", "least_change_taken_as_resolved": "0.95 eV"}, "conduction offset": {"bar": "missed, with a mean error in a change of 0.70 eV, against a bar of 0.35 and 1.42 for predicting no change", "least_change_taken_as_resolved": "0.95 eV"}}}, "known_limit": "Our DFT code often warns that a k-mesh, which is shifted off Γ, lacks the crystal's symmetry. For 107 bulk crystals with that warning, the HSE06 gaps were within 0.1 eV of VASP's. Its effect on the slabs is untested.", "warnings": ["Ga₂AsP is a small ordered cell, which stands for a crystal whose mixed atoms are usually disordered. Its gap and band edges may differ from a random one's by a few tenths of an eV.", "Nothing tests how far the two crystals would react in time, or whether this interface could be grown. Other faces, endings or oxygen contents can give very different values."], "substrate": {"formula": "Ga2AsP", "space_group": "P-4m2", "lattice_lengths_A": [3.912, 3.912, 5.561], "face": "(112)", "cells_in_the_ending": 1, "outer_planes_before_relaxing": "Ga₂AsP, Ga₂AsP at 2.0 Å", "on_the_relaxed_bare_face": "each element's outermost atom lies at a depth of 0.0 Å for As, 0.1 Å for P and 0.7 Å for Ga", "hse06_gap_eV": 1.76, "r2scan_rvv10_gap_without_spin_orbit_coupling_eV": 1.45, "spin_orbit_coupling_included": true, "bare_ionisation_energy_eV": 5.39, "bare_electron_affinity_eV": 3.63}, "film": {"formula": "CuBSe2", "space_group": "I-42d", "lattice_lengths_A": [5.273, 5.273, 9.643], "face": "(101)", "cells_in_the_ending": 1, "outer_planes_before_relaxing": "Cu, Se at 0.6 Å, Cu at 1.2 Å, Se at 1.9 Å", "on_the_relaxed_bare_face": "each element's outermost atom lies at a depth of 0.0 Å for Se, 0.3 Å for Cu and 1.9 Å for B", "note": "The lattice lengths are the unstrained crystal's, and the bare levels the strained film's.", "hse06_gap_eV": 2.34, "r2scan_rvv10_gap_without_spin_orbit_coupling_eV": 1.66, "spin_orbit_coupling_included": true, "bare_ionisation_energy_eV": 5.24, "bare_electron_affinity_eV": 2.89}, "fit": "3 cells of CuBSe₂(101) on 2 of Ga₂AsP(112), with [13-1] along [20-1], in 86.8 Å² and 192 atoms; the film is strained by +0.7% and −0.8% in the plane and +0.3% along its normal", "values": {"valence_offset_eV": 0.05, "conduction_offset_eV": 0.64, "work_of_separation_J_per_m2": 0.98, "shortest_distance_across_A": 2.17, "interface_dipole_eV": -0.1, "alignment": "between types I and II, as the two valence edges are nearly level"}, "standard_errors": {}, "definitions": {"valence_offset_eV": "The film's valence edge less the substrate's.", "conduction_offset_eV": "The film's conduction edge less the substrate's.", "work_of_separation_J_per_m2": "The energy to part the interface into two relaxed slabs, with the film still strained.", "shortest_distance_across_A": "The shortest distance between an atom of the substrate and one of the film.", "interface_dipole_eV": "How far joining raises the film's levels against the substrate's, from where a common vacuum level puts them."}, "search": ["the learned potential PET-MAD, with D3's dispersion, relaxed 64 placings of 2 pairs of endings, and has a work of separation of 0.99 J/m² for this one", "Ga₂AsP ends, before relaxing and in one cell of its face, in Ga₂AsP, Ga₂AsP at 2.0 Å", "CuBSe₂ ends, before relaxing and in one cell of its face, in Cu, Se at 0.6 Å, Cu at 1.2 Å, Se at 1.9 Å", "Ga₂AsP's indices are on its ordered cell's axes, and its (112) is the (110) face of its parent zincblende"], "other_endings": ["in the same DFT with CuBSe₂ ending in Se, B at 0.4 Å, Se at 0.9 Å, B at 1.5 Å, which ranks 0.49 J/m² behind: valence offset +0.17 eV, conduction offset +0.75 eV, dipole +0.52 eV and work of separation 0.49 J/m², with a bare ionisation energy of 5.74 eV for CuBSe₂ and B–P nearest across (its joined cell's furthest atom, of Ga, moved 0.48 Å)"], "bonding": "shortest distance across 2.17 Å (Cu–P, the film's atom first); contacts within 1.17 times their covalent radii and 0.7 Å of both atoms' shortest: Cu–P 3.5 per nm² at 2.17–2.40 Å, Cu–As 2.3 per nm² at 2.25–2.44 Å, Se–Ga 2.3 per nm² at 2.50–2.53 Å, Cu–Ga 1.2 per nm² at 2.83 Å", "structure": {"cell_A": [[5.533, 7.845, 0.0], [-5.533, 7.845, 0.0], [0.0, 0.0, 56.0]], "symbols": "Ga As P Ga Ga As P Ga Ga As P Ga Ga As P Ga Ga As P Ga Ga As P Ga Ga As P Ga Ga As P Ga Ga As P Ga Ga As P Ga Ga As P Ga Ga As P Ga Ga As P Ga Ga As P Ga Ga As P Ga Ga As P Ga Ga As P Ga Ga As P Ga Ga As P Ga Ga As P Ga Ga As P Ga Ga As P Ga Ga As P Ga Ga As P Ga Se B Se B Se Cu Se Cu Se B Se B Se Cu Se Cu Se B Se B Se Cu Se Cu Se B Se B Se Cu Se Cu Se B Se B Se Cu Se Cu Se B Se B Se Cu Se Cu Se B Se B Se Cu Se Cu Se B Se B Se Cu Se Cu Se B Se B Se Cu Se Cu Se B Se B Se Cu Se Cu Se B Se B Se Cu Se Cu Se B Se B Se Cu Se Cu", "substrate_atoms": 96, "positions_from_the_learned_potential_A": [[1.82, 3.82, 8.21], [2.96, 5.83, 7.54], [-2.62, 9.69, 7.66], [1.74, 7.78, 8.25], [-1.37, 9.68, 9.68], [-0.01, 3.85, 9.77], [-0.0, 7.76, 9.81], [-1.41, 13.69, 9.71], [1.41, 7.74, 11.73], [-2.74, 9.74, 11.72], [2.79, 5.8, 11.71], [1.39, 3.88, 11.77], [-1.38, 13.61, 13.66], [0.0, 7.76, 13.69], [-0.0, 3.84, 13.69], [-1.38, 9.76, 13.73], [1.38, 3.82, 15.62], [2.77, 5.81, 15.65], [-2.77, 9.74, 15.65], [1.38, 7.81, 15.69], [-1.38, 9.71, 17.58], [-0.0, 3.86, 17.61], [0.0, 7.78, 17.61], [-1.38, 13.7, 17.65], [1.38, 7.76, 19.54], [-2.77, 9.76, 19.57], [2.77, 5.83, 19.57], [1.38, 3.91, 19.61], [-1.38, 13.65, 21.5], [-0.0, 7.8, 21.54], [-0.0, 3.88, 21.54], [-1.38, 9.8, 21.57], [1.38, 3.86, 23.46], [2.77, 5.85, 23.5], [-2.77, 9.78, 23.5], [-4.15, 7.85, 23.53], [-1.35, 9.73, 25.4], [-0.03, 3.89, 25.41], [0.01, 7.8, 25.48], [-1.34, 13.74, 25.45], [1.36, 7.73, 27.46], [-2.75, 9.75, 27.36], [2.8, 5.87, 27.35], [1.48, 3.93, 27.27], [4.2, 5.96, 29.23], [-5.4, 7.83, 29.39], [0.24, 3.98, 29.2], [-1.29, 9.75, 29.28], [1.82, 11.66, 8.21], [-2.58, 5.83, 7.54], [2.92, 9.69, 7.66], [-3.8, 7.78, 8.25], [4.16, 9.68, 9.68], [-0.01, 11.7, 9.77], [-0.0, 15.6, 9.81], [-1.41, 5.85, 9.71], [-4.12, 7.74, 11.73], [2.8, 9.74, 11.72], [-2.75, 5.8, 11.71], [1.39, 11.72, 11.77], [-1.38, 5.77, 13.66], [-0.0, 15.61, 13.69], [-0.0, 11.69, 13.69], [4.15, 9.76, 13.73], [1.38, 11.66, 15.62], [-2.77, 5.81, 15.65], [2.77, 9.74, 15.65], [-4.15, 7.81, 15.69], [4.15, 9.71, 17.58], [-0.0, 11.71, 17.61], [0.0, 15.63, 17.61], [-1.38, 5.86, 17.65], [-4.15, 7.76, 19.54], [2.77, 9.76, 19.57], [-2.77, 5.83, 19.57], [1.38, 11.75, 19.61], [-1.38, 5.81, 21.5], [-0.0, 15.65, 21.54], [-0.0, 11.73, 21.54], [4.15, 9.8, 21.57], [1.38, 11.7, 23.46], [-2.77, 5.85, 23.5], [2.77, 9.78, 23.5], [1.38, 7.85, 23.53], [4.1, 9.75, 25.45], [0.02, 11.73, 25.48], [5.52, 7.84, 25.43], [-1.4, 5.88, 25.5], [-4.15, 7.8, 27.33], [2.71, 9.78, 27.51], [-2.83, 5.83, 27.43], [1.31, 11.78, 27.56], [-1.26, 5.75, 29.16], [0.06, 7.73, 29.54], [-0.1, 11.74, 29.53], [-1.02, 2.04, 29.1], [-1.08, 11.38, 48.46], [-2.55, 10.39, 47.58], [1.16, 3.34, 47.77], [-0.45, 12.71, 47.04], [-2.17, 8.72, 46.63], [1.51, 4.81, 45.92], [-0.1, 6.42, 45.29], [-1.83, 10.12, 44.75], [1.89, 3.56, 43.93], [0.32, 2.26, 43.56], [-1.39, 8.56, 42.99], [2.44, 4.87, 42.41], [0.86, 6.18, 42.04], [-0.96, 10.11, 41.24], [-2.67, 11.65, 40.67], [1.16, 2.26, 40.09], [-0.65, 8.79, 39.29], [3.29, 4.87, 38.93], [1.59, 5.94, 38.35], [-0.1, 4.87, 37.77], [-1.69, 11.41, 37.4], [-3.5, 10.11, 36.61], [0.3, 3.8, 36.05], [-1.39, 12.72, 35.44], [-3.18, 8.73, 34.73], [0.76, 4.87, 34.33], [-0.91, 11.18, 33.72], [-2.63, 10.06, 33.25], [1.27, 3.45, 32.94], [-0.43, 7.49, 31.9], [-2.25, 9.06, 31.52], [1.4, 4.64, 30.91], [4.45, 8.76, 48.46], [2.98, 7.77, 47.58], [1.16, 8.57, 47.77], [-0.45, 2.25, 47.04], [3.36, 6.1, 46.63], [1.51, 10.04, 45.92], [-0.1, 11.65, 45.29], [3.7, 7.51, 44.75], [1.89, 8.79, 43.93], [0.32, 7.49, 43.56], [4.14, 5.94, 42.99], [2.44, 10.1, 42.41], [0.86, 11.41, 42.04], [4.58, 7.49, 41.24], [2.87, 9.03, 40.67], [1.16, 7.49, 40.09], [-0.65, 14.02, 39.29], [3.29, 10.1, 38.93], [1.59, 11.17, 38.35], [-0.1, 10.1, 37.77], [3.84, 8.79, 37.4], [2.03, 7.49, 36.61], [0.33, 9.03, 36.03], [-1.35, 2.17, 35.39], [2.32, 6.21, 34.67], [0.79, 10.1, 34.3], [4.6, 8.5, 33.56], [2.86, 7.44, 33.08], [1.34, 8.89, 32.7], [-0.5, 12.52, 31.77], [3.1, 6.14, 31.46], [1.22, 10.81, 31.11], [-1.08, 6.15, 48.46], [-2.55, 5.16, 47.58], [1.16, 13.8, 47.77], [-0.45, 7.48, 47.04], [-2.17, 3.49, 46.63], [-4.02, 7.43, 45.92], [-0.1, 1.19, 45.29], [-1.83, 4.89, 44.75], [-3.64, 6.18, 43.93], [0.32, 12.72, 43.56], [-1.39, 3.33, 42.99], [-3.09, 7.49, 42.41], [-4.68, 8.79, 42.04], [-0.96, 4.88, 41.24], [-2.67, 6.42, 40.67], [1.16, 12.72, 40.09], [-0.65, 3.56, 39.29], [-2.24, 7.49, 38.93], [-3.94, 8.56, 38.35], [-0.1, 15.33, 37.77], [-1.69, 6.18, 37.4], [2.03, 12.72, 36.61], [0.3, 14.26, 36.03], [-1.34, 7.44, 35.44], [2.39, 11.4, 34.7], [-4.78, 7.46, 34.29], [-0.89, 5.96, 33.65], [-2.62, 4.85, 33.16], [-4.27, 6.09, 32.82], [-0.68, 2.41, 31.97], [-2.24, 4.05, 31.31], [-4.05, 7.71, 31.18]], "relaxed_positions_A": [[1.82, 3.82, 8.21], [2.96, 5.83, 7.54], [-2.62, 9.69, 7.66], [1.74, 7.78, 8.25], [-1.37, 9.68, 9.68], [-0.01, 3.85, 9.77], [-0.0, 7.76, 9.81], [-1.41, 13.69, 9.71], [1.41, 7.74, 11.73], [-2.74, 9.74, 11.72], [2.79, 5.8, 11.71], [1.39, 3.88, 11.77], [-1.38, 13.61, 13.66], [0.0, 7.76, 13.69], [0.0, 3.84, 13.69], [-1.38, 9.76, 13.73], [1.38, 3.82, 15.62], [2.77, 5.81, 15.65], [-2.77, 9.74, 15.65], [1.38, 7.81, 15.69], [-1.38, 9.71, 17.58], [0.0, 3.86, 17.61], [0.0, 7.78, 17.61], [-1.38, 13.7, 17.65], [1.38, 7.76, 19.54], [-2.77, 9.76, 19.57], [2.77, 5.83, 19.57], [1.38, 3.91, 19.61], [-1.38, 13.65, 21.5], [0.0, 7.8, 21.54], [0.0, 3.88, 21.54], [-1.38, 9.8, 21.57], [1.38, 3.86, 23.46], [2.77, 5.85, 23.5], [-2.77, 9.78, 23.5], [-4.15, 7.85, 23.53], [-1.35, 9.73, 25.4], [-0.03, 3.88, 25.41], [0.02, 7.81, 25.47], [-1.34, 13.74, 25.45], [1.35, 7.73, 27.46], [-2.74, 9.76, 27.36], [2.79, 5.88, 27.34], [1.49, 3.93, 27.28], [4.19, 5.96, 29.21], [-5.41, 7.82, 29.39], [0.25, 3.99, 29.21], [-1.29, 9.75, 29.3], [1.82, 11.66, 8.21], [-2.58, 5.83, 7.54], [2.92, 9.69, 7.66], [-3.8, 7.78, 8.25], [4.16, 9.68, 9.68], [-0.01, 11.7, 9.77], [-0.0, 15.6, 9.81], [-1.41, 5.85, 9.71], [-4.12, 7.74, 11.73], [2.8, 9.74, 11.72], [-2.75, 5.8, 11.71], [1.39, 11.72, 11.77], [-1.38, 5.77, 13.66], [0.0, 15.61, 13.69], [0.0, 11.69, 13.69], [4.15, 9.76, 13.73], [1.38, 11.66, 15.62], [-2.77, 5.81, 15.65], [2.77, 9.74, 15.65], [-4.15, 7.81, 15.69], [4.15, 9.71, 17.58], [0.0, 11.71, 17.61], [0.0, 15.63, 17.61], [-1.38, 5.86, 17.65], [-4.15, 7.76, 19.54], [2.77, 9.76, 19.57], [-2.77, 5.83, 19.57], [1.38, 11.75, 19.61], [-1.38, 5.81, 21.5], [0.0, 15.65, 21.54], [0.0, 11.73, 21.54], [4.15, 9.8, 21.57], [1.38, 11.7, 23.46], [-2.77, 5.85, 23.5], [2.77, 9.78, 23.5], [1.38, 7.85, 23.53], [4.1, 9.74, 25.46], [0.02, 11.73, 25.49], [5.52, 7.84, 25.43], [-1.39, 5.89, 25.5], [-4.15, 7.81, 27.33], [2.72, 9.78, 27.52], [-2.84, 5.84, 27.42], [1.31, 11.78, 27.58], [-1.24, 5.77, 29.13], [0.08, 7.74, 29.55], [-0.12, 11.76, 29.53], [-1.02, 2.05, 29.15], [-1.09, 11.38, 48.48], [-2.56, 10.39, 47.6], [1.14, 3.35, 47.79], [-0.47, 12.72, 47.06], [-2.18, 8.72, 46.64], [1.5, 4.82, 45.93], [-0.11, 6.43, 45.3], [-1.84, 10.13, 44.76], [1.87, 3.57, 43.95], [0.3, 2.26, 43.57], [-1.41, 8.56, 43.0], [2.43, 4.88, 42.42], [0.84, 6.19, 42.06], [-0.97, 10.11, 41.26], [-2.68, 11.65, 40.68], [1.14, 2.27, 40.11], [-0.67, 8.8, 39.31], [3.28, 4.88, 38.94], [1.58, 5.95, 38.36], [-0.12, 4.88, 37.78], [-1.7, 11.42, 37.42], [-3.52, 10.11, 36.62], [0.29, 3.8, 36.06], [-1.39, 12.71, 35.45], [-3.17, 8.73, 34.75], [0.76, 4.87, 34.35], [-0.91, 11.18, 33.72], [-2.62, 10.05, 33.26], [1.27, 3.44, 32.95], [-0.42, 7.47, 31.92], [-2.24, 9.05, 31.53], [1.39, 4.66, 30.94], [4.44, 8.77, 48.48], [2.97, 7.78, 47.6], [1.14, 8.58, 47.79], [-0.47, 2.26, 47.06], [3.35, 6.11, 46.64], [1.5, 10.05, 45.93], [-0.11, 11.66, 45.3], [3.69, 7.51, 44.76], [1.87, 8.8, 43.95], [0.3, 7.49, 43.57], [4.13, 5.95, 43.0], [2.43, 10.11, 42.42], [0.84, 11.42, 42.06], [4.56, 7.5, 41.26], [2.85, 9.04, 40.68], [1.14, 7.5, 40.11], [-0.67, 14.03, 39.31], [3.28, 10.11, 38.94], [1.58, 11.18, 38.36], [-0.12, 10.11, 37.78], [3.83, 8.8, 37.42], [2.02, 7.5, 36.62], [0.32, 9.03, 36.04], [-1.35, 2.16, 35.39], [2.33, 6.2, 34.69], [0.8, 10.11, 34.32], [4.61, 8.5, 33.58], [2.87, 7.42, 33.09], [1.35, 8.88, 32.72], [-0.48, 12.53, 31.77], [3.12, 6.15, 31.46], [1.21, 10.82, 31.11], [-1.09, 6.15, 48.48], [-2.56, 5.16, 47.6], [1.14, 13.81, 47.79], [-0.47, 7.49, 47.06], [-2.18, 3.49, 46.64], [-4.03, 7.43, 45.93], [-0.11, 1.2, 45.3], [-1.84, 4.9, 44.76], [-3.66, 6.19, 43.95], [0.3, 12.72, 43.57], [-1.41, 3.34, 43.0], [-3.1, 7.49, 42.42], [-4.69, 8.8, 42.06], [-0.97, 4.88, 41.26], [-2.68, 6.42, 40.68], [1.14, 12.73, 40.11], [-0.67, 3.57, 39.31], [-2.25, 7.49, 38.94], [-3.95, 8.56, 38.36], [-0.12, 15.34, 37.78], [-1.7, 6.19, 37.42], [2.02, 12.73, 36.62], [0.3, 14.26, 36.05], [-1.33, 7.44, 35.45], [2.39, 11.4, 34.72], [-4.77, 7.46, 34.3], [-0.89, 5.96, 33.67], [-2.61, 4.84, 33.18], [-4.26, 6.08, 32.84], [-0.67, 2.39, 31.94], [-2.23, 4.05, 31.32], [-4.05, 7.71, 31.18]], "largest_force_eV_per_A": 0.029}, "run_times": ["structure search with the learned potential PET-MAD and D3 (192 atoms): 475 s on 16 vCPUs (AMD EPYC).", "r²SCAN+rVV10 potentials and edges of a bulk crystal in our DFT code, 2 runs (4 to 8 atoms): 7 to 9 s each on 16 vCPUs (AMD EPYC, Intel Xeon).", "HSE06 band edges of a bulk crystal in our DFT code, 2 runs (4 to 8 atoms): 6 to 15 s each on 16 vCPUs (AMD EPYC).", "r²SCAN+rVV10 relaxation of a slab in our DFT code, 5 runs (96 to 192 atoms): 81 to 836 s each on 16 vCPUs (AMD EPYC, Intel Xeon).", "r²SCAN+rVV10 single point of a slab in our DFT code, 2 runs (192 atoms): 572 to 885 s each on 60 vCPUs (Intel Xeon).", "r²SCAN+rVV10 single point of a slab in our DFT code, 3 runs (96 atoms): 122 to 169 s each on 16 vCPUs (AMD EPYC, Intel Xeon)."]}